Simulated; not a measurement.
{"material": "Pnma SrZrO₃(010) on P4/nmm LaOF(001)", "family": "junctions of semiconductors and insulators", "design": {"substrate": "LaOF", "film": "SrZrO3", "fit": 1}, "method": "One abrupt interface between two stoichiometric slabs in vacuum, at 0 K, with the film strained to the substrate. Indices are on the axes of each space group's standard setting. Each crystal was relaxed beforehand in r²SCAN+rVV10 in VASP. The learned potential PET-MAD ranked its faces and endings, and with D3 chose the arrangement, and but for magnetic metals and some other magnets set the film's thinning and inner displacements and each slab's far face, which DFT holds as they are. r²SCAN+rVV10 in our DFT code (PAW, 480 eV, dipole correction) relaxed up to 6 Å on each side of the interface, and the same atoms of each slab alone, for up to three pairs of endings. The values are those of the pair with the highest work of separation less the cost of its two cuts, which is the potential's less what the bare slabs gain in DFT. Band edges are those of the unstrained bulk crystals in HSE06, plus any spin–orbit shift from r²SCAN in VASP, lined up by the atoms' potentials in each slab's middle, and followed to the interface along any field there.", "check_against_measurements": {"summary": "The valence offsets were compared with published measurements on 103 pairs, whatever face was measured, and the conduction offsets on 40, many of them derived from measured gaps. They were 0.91 and 0.93 eV off (root mean square). Half of the valence offsets were within 0.38 eV, but 19 missed by over 1 eV, and the worst by 3.9 eV. Sorted afterwards, those with a face that is said to be made neutral by a partly filled plane, or with a warning of a field, did no better than predicting no change, and those with a gap of over 6 eV were about 1.2 eV off. The work and the dipole are unchecked. About a fifth of the library was added after this comparison: most of its magnets, ordered alloys and semimetals, every crystal of over 24 atoms, and those with Pr, Nd or a noble gas.", "properties": {"valence offset": {"bar": "missed, with a mean error in a change of 0.92 eV, against a bar of 0.35 and 1.76 for predicting no change", "least_change_taken_as_resolved": "0.95 eV"}, "conduction offset": {"bar": "missed, with a mean error in a change of 0.70 eV, against a bar of 0.35 and 1.42 for predicting no change", "least_change_taken_as_resolved": "0.95 eV"}}}, "warnings": ["Nothing tests how far the two crystals would react in time, or whether this interface could be grown. Other faces, endings or oxygen contents can give very different values."], "caution": "Some of these results are doubtful; see the notes after them.", "substrate": {"formula": "LaOF", "space_group": "P4/nmm", "lattice_lengths_A": [4.059, 4.059, 5.797], "face": "(001)", "cells_in_the_ending": 1, "outer_planes_before_relaxing": "F, La at 1.6 Å, O₂ at 2.9 Å (the cut goes through a plane of F₂, and leaves it partly filled, with F)", "on_the_relaxed_bare_face": "each element's outermost atom lies at a depth of 0.0 Å for F, 1.3 Å for La and 2.5 Å for O", "hse06_gap_eV": 6.39, "r2scan_rvv10_gap_without_spin_orbit_coupling_eV": 5.02, "spin_orbit_coupling_included": true, "bare_ionisation_energy_eV": 7.66, "bare_electron_affinity_eV": 1.26}, "film": {"formula": "SrZrO3", "space_group": "Pnma", "lattice_lengths_A": [5.826, 8.203, 5.782], "face": "(010)", "cells_in_the_ending": 1, "outer_planes_before_relaxing": "O₂, Zr₂ at 0.3 Å, O₂ at 0.6 Å, Sr₂O₂ at 2.4 Å", "on_the_relaxed_bare_face": "each element's outermost atom lies at a depth of 0.0 Å for O, 0.3 Å for Zr and 2.2 Å for Sr", "note": "The lattice lengths are the unstrained crystal's, and the bare levels the strained film's.", "hse06_gap_eV": 5.3, "r2scan_rvv10_gap_without_spin_orbit_coupling_eV": 4.28, "spin_orbit_coupling_included": true, "bare_ionisation_energy_eV": 6.77, "bare_electron_affinity_eV": 1.47}, "fit": "1 cell of SrZrO₃(010) on 2 of LaOF(001), with [100] along [110], in 32.9 Å² and 98 atoms; the film is strained by −0.7% and −1.5% in the plane and +0.9% along its normal", "values": {"valence_offset_eV": -0.73, "conduction_offset_eV": -1.82, "work_of_separation_J_per_m2": 1.97, "shortest_distance_across_A": 2.08, "interface_dipole_eV": -1.62, "alignment": "staggered (type II), with the lower conduction edge in SrZrO₃ and the higher valence edge in LaOF"}, "standard_errors": {}, "definitions": {"valence_offset_eV": "The film's valence edge less the substrate's.", "conduction_offset_eV": "The film's conduction edge less the substrate's.", "work_of_separation_J_per_m2": "The energy to part the interface into two relaxed slabs, with the film still strained.", "shortest_distance_across_A": "The shortest distance between an atom of the substrate and one of the film.", "interface_dipole_eV": "How far joining raises the film's levels against the substrate's, from where a common vacuum level puts them."}, "search": ["the learned potential PET-MAD, with D3's dispersion, relaxed 32 placings of 2 pairs of endings, and has a work of separation of 2.02 J/m² for this one", "LaOF ends, before relaxing and in one cell of its face, in F, La at 1.6 Å, O₂ at 2.9 Å (the cut goes through a plane of F₂, and leaves it partly filled, with F)", "SrZrO₃ ends, before relaxing and in one cell of its face, in O₂, Zr₂ at 0.3 Å, O₂ at 0.6 Å, Sr₂O₂ at 2.4 Å"], "other_endings": ["in the same DFT with SrZrO₃ ending in Sr₂O₂, O₂ at 1.7 Å, Zr₂ at 2.1 Å, O₂ at 2.4 Å, which ranks 0.53 J/m² behind: valence offset −0.82 eV, conduction offset −1.91 eV, dipole −3.29 eV and work of separation 1.43 J/m², with a bare ionisation energy of 5.19 eV for SrZrO₃ and Sr–F nearest across (its joined cell's furthest atom, of F, moved 2.56 Å; less sure, for a field in a slab and a rearranged joined cell)"], "bonding": "shortest distance across 2.08 Å (Zr–F, the film's atom first); contacts within 1.17 times their covalent radii and 0.7 Å of both atoms' shortest: Zr–F 6.1 per nm² at 2.08 Å, O–La 6.1 per nm² at 2.77–2.78 Å", "structure": {"cell_A": [[4.059, 4.059, 0.0], [-4.059, 4.059, 0.0], [0.0, 0.0, 56.0]], "symbols": "F La O O La F F La O O La F F La O O La F F La O O La F F La O O La F F La O O La F F La O O La F F La O O La F Sr Sr O O O O Zr Zr O O Sr Sr O O O O Zr Zr O O Sr Sr O O O O Zr Zr O O Sr Sr O O O O Zr Zr O O Sr Sr O O O O Zr Zr O O", "substrate_atoms": 48, "positions_from_the_learned_potential_A": [[-4.03, 4.06, 6.7], [-0.0, 2.02, 8.06], [-0.0, 0.0, 9.45], [-2.03, 6.09, 9.21], [-2.03, 4.06, 10.59], [0.0, 0.0, 12.25], [2.03, 2.03, 12.25], [0.0, 2.03, 13.9], [0.0, 0.0, 15.15], [2.03, 2.03, 15.15], [-2.03, 4.06, 16.4], [0.0, 0.0, 18.05], [2.03, 2.03, 18.05], [0.0, 2.03, 19.69], [0.0, 0.0, 20.95], [2.03, 2.03, 20.95], [-2.03, 4.06, 22.2], [0.0, 0.0, 23.85], [2.03, 2.03, 23.85], [-0.0, 2.03, 25.51], [-4.04, 4.06, 26.82], [2.03, 2.05, 26.81], [-2.0, 4.08, 27.99], [-0.29, 2.26, 28.74], [0.03, 4.06, 6.7], [-0.0, 6.08, 8.06], [-0.0, 4.06, 9.45], [2.03, 6.09, 9.21], [2.02, 4.06, 10.59], [0.0, 4.06, 12.25], [-2.03, 2.03, 12.25], [-0.0, 6.09, 13.9], [0.0, 4.06, 15.15], [-2.03, 2.03, 15.15], [2.03, 4.06, 16.4], [0.0, 4.06, 18.05], [-2.03, 2.03, 18.05], [-0.0, 6.09, 19.69], [0.0, 4.06, 20.95], [-2.03, 2.03, 20.95], [2.03, 4.06, 22.2], [0.0, 4.06, 23.85], [-2.03, 2.03, 23.85], [0.0, 6.09, 25.51], [-0.02, 4.06, 26.68], [2.03, 6.07, 26.68], [2.04, 4.09, 27.98], [0.21, 5.77, 28.74], [2.14, 4.02, 49.17], [-2.07, 4.18, 49.17], [0.02, 1.57, 49.3], [-0.46, 6.12, 49.3], [-2.14, 2.37, 47.51], [0.33, 3.95, 47.51], [-0.09, 5.98, 47.28], [-0.11, 1.94, 47.28], [-2.14, 5.54, 47.0], [3.51, 3.95, 47.0], [1.81, 3.82, 45.16], [-2.27, 3.84, 45.16], [-0.3, 2.27, 45.17], [0.24, 5.78, 45.17], [3.62, 3.96, 43.43], [-2.13, 5.64, 43.41], [-0.11, 1.93, 43.11], [-0.11, 5.99, 43.11], [0.23, 3.96, 42.8], [-2.13, 2.27, 42.82], [2.02, 4.09, 41.04], [-1.99, 4.05, 41.04], [0.1, 1.57, 41.04], [-0.45, 6.21, 41.04], [-2.14, 2.27, 39.28], [0.23, 3.96, 39.29], [-0.11, 5.99, 38.98], [-0.11, 1.93, 38.98], [-2.14, 5.64, 38.68], [3.61, 3.96, 38.67], [1.82, 3.81, 36.91], [-2.28, 3.86, 36.91], [-0.31, 2.28, 36.91], [0.24, 5.76, 36.91], [3.64, 3.95, 35.18], [-2.14, 5.66, 35.18], [-0.1, 1.92, 34.86], [-0.11, 5.99, 34.86], [0.2, 3.95, 34.52], [-2.14, 2.23, 34.52], [1.99, 4.14, 32.75], [-1.95, 4.02, 32.75], [0.14, 1.52, 32.79], [-0.51, 6.24, 32.79], [-2.16, 2.17, 31.09], [0.14, 3.93, 31.1], [-0.13, 6.04, 30.79], [-0.05, 1.9, 30.79], [-2.14, 5.51, 30.38], [3.49, 3.95, 30.37]], "relaxed_positions_A": [[-4.03, 4.06, 6.7], [-0.0, 2.02, 8.06], [-0.0, 0.0, 9.45], [-2.03, 6.09, 9.21], [-2.03, 4.06, 10.59], [0.0, 0.0, 12.25], [2.03, 2.03, 12.25], [0.0, 2.03, 13.9], [0.0, 0.0, 15.15], [2.03, 2.03, 15.15], [-2.03, 4.06, 16.4], [0.0, 0.0, 18.05], [2.03, 2.03, 18.05], [0.0, 2.03, 19.69], [0.0, 0.0, 20.95], [2.03, 2.03, 20.95], [-2.03, 4.06, 22.2], [0.0, 0.0, 23.85], [2.03, 2.03, 23.85], [-0.0, 2.03, 25.49], [-4.04, 4.06, 26.81], [2.03, 2.05, 26.81], [-2.0, 4.07, 27.98], [-0.31, 2.28, 28.75], [0.03, 4.06, 6.7], [-0.0, 6.08, 8.06], [-0.0, 4.06, 9.45], [2.03, 6.09, 9.21], [2.02, 4.06, 10.59], [0.0, 4.06, 12.25], [-2.03, 2.03, 12.25], [0.0, 6.09, 13.9], [0.0, 4.06, 15.15], [-2.03, 2.03, 15.15], [2.03, 4.06, 16.4], [0.0, 4.06, 18.05], [-2.03, 2.03, 18.05], [0.0, 6.09, 19.69], [0.0, 4.06, 20.95], [-2.03, 2.03, 20.95], [2.03, 4.06, 22.2], [0.0, 4.06, 23.85], [-2.03, 2.03, 23.85], [0.0, 6.09, 25.49], [-0.02, 4.06, 26.68], [2.02, 6.06, 26.68], [2.04, 4.08, 27.98], [0.23, 5.76, 28.75], [2.14, 4.02, 49.17], [-2.07, 4.17, 49.17], [0.02, 1.57, 49.3], [-0.46, 6.11, 49.3], [-2.14, 2.37, 47.51], [0.33, 3.95, 47.51], [-0.09, 5.98, 47.28], [-0.11, 1.94, 47.28], [-2.14, 5.54, 47.01], [3.51, 3.95, 47.0], [1.81, 3.82, 45.16], [-2.27, 3.84, 45.16], [-0.3, 2.27, 45.17], [0.23, 5.78, 45.17], [3.61, 3.95, 43.43], [-2.14, 5.64, 43.42], [-0.11, 1.92, 43.12], [-0.11, 5.98, 43.12], [0.23, 3.95, 42.81], [-2.14, 2.27, 42.82], [2.02, 4.09, 41.05], [-1.99, 4.05, 41.05], [0.09, 1.57, 41.05], [-0.46, 6.21, 41.05], [-2.14, 2.27, 39.28], [0.23, 3.95, 39.29], [-0.11, 5.98, 38.98], [-0.11, 1.92, 38.98], [-2.14, 5.64, 38.68], [3.61, 3.95, 38.67], [1.82, 3.81, 36.91], [-2.28, 3.86, 36.91], [-0.31, 2.28, 36.91], [0.24, 5.76, 36.91], [3.64, 3.95, 35.19], [-2.14, 5.67, 35.19], [-0.1, 1.92, 34.86], [-0.12, 5.99, 34.86], [0.2, 3.95, 34.52], [-2.14, 2.23, 34.52], [1.99, 4.14, 32.75], [-1.95, 4.02, 32.75], [0.15, 1.52, 32.79], [-0.51, 6.24, 32.79], [-2.16, 2.16, 31.09], [0.13, 3.93, 31.1], [-0.13, 6.04, 30.78], [-0.05, 1.9, 30.78], [-2.14, 5.52, 30.35], [3.49, 3.95, 30.35]], "largest_force_eV_per_A": 0.075}, "notes_on_the_results": {"warnings": ["LaOF's bare levels, and so the dipole, are those of its partly filled plane, and may be far from a real surface's. So may the line-up, where the crystals hardly bond.", "The joined cell has rearranged, moving an atom of F in LaOF by 2.5 Å, and another search could end elsewhere."]}, "run_times": ["structure search with the learned potential PET-MAD and D3 (98 atoms): 124 s on 16 vCPUs (AMD EPYC).", "r²SCAN+rVV10 potentials and edges of a bulk crystal in our DFT code, 2 runs (6 to 20 atoms): 4 to 7 s each on 16 vCPUs (AMD EPYC).", "HSE06 band edges of a bulk crystal in our DFT code (6 atoms): 8 s on 16 vCPUs (AMD EPYC).", "HSE06 band edges of a bulk crystal in our DFT code (20 atoms): 8 s on 60 vCPUs (AMD EPYC).", "r²SCAN+rVV10 relaxation of a slab in our DFT code, 5 runs (48 to 98 atoms): 55 to 280 s each on 16 vCPUs (AMD EPYC, Intel Xeon).", "r²SCAN+rVV10 single point of a slab in our DFT code, 5 runs (48 to 98 atoms): 17 to 129 s each on 16 vCPUs (AMD EPYC, Intel Xeon)."]}